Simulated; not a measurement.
{"series": "Ordered monolayers: R–SO₃H → RSO₃* + ½ H₂; bare Ta(110); 5.21 molecules per nm²", "what_changes": "the tail", "about": "These values are gathered from the members' own records, and the series may have further members that aren't given here. A pair of members is compared in the methods that have both. The methods disagree on it if two put it in opposite orders, each by more than any stated margin, and it's otherwise too close to tell if one is within that margin. Signs are counted likewise. A percentage is null where the mean size is within the margin. Agreement between methods doesn't show that they're right.", "quantities": [{"quantity": "the energy of the equation, per molecule, in eV", "methods_and_checks": ["Plane-wave PAW DFT in VASP 6.6.1, at 0 K with no vibrations. rev-vdW-DF2 relaxed the structures, and r²SCAN+rVV10, optB88-vdW and BEEF-vdW are single points on those. These calculations missed our marks against measured monolayers, as their changes of work function are off by 69 to 87%, mostly too negative, and their energies are unchecked. A second, harder search of 55 random layers found a packing over 0.1 eV lower for 3 of them, by up to 0.3 eV (16%). It moved their changes of work function, which depend strongly on the packing, by about 0.14 eV (12%) on average, and by up to 1.6 eV."], "members": [{"member": "R = butyl", "rev-vdW-DF2": -2.64, "r²SCAN+rVV10": -2.91, "optB88-vdW": -2.93, "BEEF-vdW": -2.16}, {"member": "R = phenyl", "note": "This layer is overcrowded: in rev-vdW-DF2 that of 3.72 per nm², at -3.60 eV a molecule, is lower even per area. Another packing fell 1.19 eV a molecule lower in rev-vdW-DF2, as its S–O bond parted, so this layer may not last.", "rev-vdW-DF2": -2.35, "r²SCAN+rVV10": -2.66, "optB88-vdW": -2.63, "BEEF-vdW": -1.77}, {"member": "R = octyl", "rev-vdW-DF2": -2.98, "r²SCAN+rVV10": -3.23, "optB88-vdW": -3.41, "BEEF-vdW": -2.44}, {"member": "R = dodecyl", "rev-vdW-DF2": -3.31, "r²SCAN+rVV10": -3.61, "optB88-vdW": -3.87, "BEEF-vdW": -2.71}, {"member": "R = octadecyl", "rev-vdW-DF2": -3.86, "r²SCAN+rVV10": -4.15, "optB88-vdW": -4.63, "BEEF-vdW": -3.14}], "agreement": {"margin": 0.1, "all methods": {"on_each_member's_sign": {"agree": 5, "disagree": 0}, "on_each_pair's_order": {"agree": 10, "disagree": 0}}, "r²SCAN+rVV10 against rev-vdW-DF2": {"on_each_member's_sign": {"agree": 5, "disagree": 0}, "on_each_pair's_order": {"agree": 10, "disagree": 0}, "mean_difference": -0.284, "mean_absolute_difference_as_percent_of_the_mean_size": 9.4, "mean_absolute_difference_in_changes_between_members_as_percent_of_their_mean_size": 4.1}, "optB88-vdW against rev-vdW-DF2": {"on_each_member's_sign": {"agree": 5, "disagree": 0}, "on_each_pair's_order": {"agree": 10, "disagree": 0}, "mean_difference": -0.466, "mean_absolute_difference_as_percent_of_the_mean_size": 15.4, "mean_absolute_difference_in_changes_between_members_as_percent_of_their_mean_size": 33.9}, "BEEF-vdW against rev-vdW-DF2": {"on_each_member's_sign": {"agree": 5, "disagree": 0}, "on_each_pair's_order": {"agree": 10, "disagree": 0}, "mean_difference": 0.584, "mean_absolute_difference_as_percent_of_the_mean_size": 19.3, "mean_absolute_difference_in_changes_between_members_as_percent_of_their_mean_size": 14.6}}}, {"quantity": "the change of work function, in eV", "methods_and_checks": ["Plane-wave PAW DFT in VASP 6.6.1, at 0 K with no vibrations. rev-vdW-DF2 relaxed the structures, and r²SCAN+rVV10, optB88-vdW and BEEF-vdW are single points on those. These calculations missed our marks against measured monolayers, as their changes of work function are off by 69 to 87%, mostly too negative, and their energies are unchecked. A second, harder search of 55 random layers found a packing over 0.1 eV lower for 3 of them, by up to 0.3 eV (16%). It moved their changes of work function, which depend strongly on the packing, by about 0.14 eV (12%) on average, and by up to 1.6 eV."], "members": [{"member": "R = butyl", "rev-vdW-DF2": -2.68, "r²SCAN+rVV10": -2.89, "optB88-vdW": -2.65, "BEEF-vdW": -2.59}, {"member": "R = phenyl", "note": "This layer is overcrowded: in rev-vdW-DF2 that of 3.72 per nm², at -3.60 eV a molecule, is lower even per area. Another packing fell 1.19 eV a molecule lower in rev-vdW-DF2, as its S–O bond parted, so this layer may not last.", "rev-vdW-DF2": -2.82, "r²SCAN+rVV10": -3.11, "optB88-vdW": -2.79, "BEEF-vdW": -2.75}, {"member": "R = octyl", "rev-vdW-DF2": -2.68, "r²SCAN+rVV10": -2.9, "optB88-vdW": -2.65, "BEEF-vdW": -2.59}, {"member": "R = dodecyl", "rev-vdW-DF2": -3.11, "r²SCAN+rVV10": -3.35, "optB88-vdW": -3.08, "BEEF-vdW": -3.03}, {"member": "R = octadecyl", "rev-vdW-DF2": -3.08, "r²SCAN+rVV10": -3.32, "optB88-vdW": -3.05, "BEEF-vdW": -3.0}], "agreement": {"margin": 0.3, "all methods": {"on_each_member's_sign": {"agree": 5, "disagree": 0}, "on_each_pair's_order": {"agree": 4, "disagree": 0, "too_close_to_tell": 6}}, "r²SCAN+rVV10 against rev-vdW-DF2": {"on_each_member's_sign": {"agree": 5, "disagree": 0}, "on_each_pair's_order": {"agree": 4, "disagree": 0, "too_close_to_tell": 6}, "mean_difference": -0.24, "mean_absolute_difference_as_percent_of_the_mean_size": 8.4, "mean_absolute_difference_in_changes_between_members_as_percent_of_their_mean_size": null}, "optB88-vdW against rev-vdW-DF2": {"on_each_member's_sign": {"agree": 5, "disagree": 0}, "on_each_pair's_order": {"agree": 4, "disagree": 0, "too_close_to_tell": 6}, "mean_difference": 0.03, "mean_absolute_difference_as_percent_of_the_mean_size": 1.0, "mean_absolute_difference_in_changes_between_members_as_percent_of_their_mean_size": null}, "BEEF-vdW against rev-vdW-DF2": {"on_each_member's_sign": {"agree": 5, "disagree": 0}, "on_each_pair's_order": {"agree": 4, "disagree": 0, "too_close_to_tell": 6}, "mean_difference": 0.082, "mean_absolute_difference_as_percent_of_the_mean_size": 2.9, "mean_absolute_difference_in_changes_between_members_as_percent_of_their_mean_size": null}}}]}